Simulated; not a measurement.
{"formula": "LaY3B24", "space_group": "Pmmm", "property": "plasma frequency and Fermi velocity", "method": {"name": "r²SCAN", "program": "The DFT code and BoltzTraP2 26.3.1", "known_error": "In our tests on 28 metals, its plasma frequencies missed the measured ones by 13% in the median and were mostly too high, most of all in the magnets Fe and FeSn, at 1.7 and 2.6 times the measured."}, "notes": ["BoltzTraP2 interpolated the bands from 6128 irreducible k-points. The sums over the Fermi surface are at 300 K, without spin–orbit coupling. The plasma frequency is Drude's, unscreened. All electrons are taken to have one mean free path λ, which isn't calculated. Correlations that make electrons heavier are left out."], "structure": {"cell": {"a": 4.105, "b": 5.817, "c": 11.592}, "sites": [["La", "1a", 0, 0, 0], ["Y", "1c", 0, 0, 0.5], ["Y", "2r", 0, 0.5, 0.2468], ["B", "2k", 0.1991, 0.5, 0], ["B", "2l", 0.199, 0.5, 0.5], ["B", "4v", 0.5, 0.1497, 0.327], ["B", "4v", 0.5, 0.1508, 0.1765], ["B", "4v", 0.5, 0.3504, 0.425], ["B", "4v", 0.5, 0.3496, 0.0758], ["B", "4w", 0.199, 0, 0.2522]], "relaxed_in": "r²SCAN", "starting_structure": "a guess, made by putting other elements into another crystal's structure, and relaxing or resizing it with learned potentials"}, "values": {"plasma_frequency_eV": 5.45, "rms_fermi_velocity_1e5_m_per_s": 9.86, "resistivity_times_mean_free_path_1e-16_ohm_m2": 16.8, "lowest_plasma_frequency_eV": 5.26, "highest_plasma_frequency_eV": 5.58, "resistivity_times_mean_free_path_along_best_axis_1e-16_ohm_m2": 16.4, "resistivity_times_mean_free_path_along_worst_axis_1e-16_ohm_m2": 17.6}, "ground_state": {"method": "r²SCAN", "program": "dft", "energy_above_hull_meV_per_atom": 11, "magnetic_order": "none"}, "notes_on_the_results": {"notes": ["The plasma frequency is 5.58 eV along c, 5.52 along a and 5.26 along b, with a root mean square of 5.45. On their own k-mesh, these sums have 0.12 states per eV and atom at the Fermi level.", "The resistivity times λ is 16.4 × 10⁻¹⁶ Ω m² along a, 16.5 along c and 17.6 along b, with a harmonic mean of 16.8."]}, "run_times": {"this_property": ["r²SCAN single point with band energies, 15 runs (28 atoms, 180 k-points): from 12 s (bands at 56 k-points) to 55 s (bands at 1,532 k-points) on 16 vCPUs (AMD EPYC), summing to 8.1 min.", "BoltzTraP2, band interpolation and Boltzmann transport, 5 runs (28 atoms, 6 bands): from 12 s (138 irreducible k-points) to 43 s (2,208 irreducible k-points) on 4 vCPUs (AMD EPYC), summing to 96 s.", "BoltzTraP2, band interpolation and Boltzmann transport (28 atoms, 6 bands, 6,128 irreducible k-points): 2.3 min on 32 vCPUs (AMD EPYC).", "Together these used 3.5 vCPU-hours."]}}